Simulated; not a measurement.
{"formula": "CdB3O3(OH)5·H2O", "space_group": "P-1", "property": "Bader charges", "method": {"name": "r²SCAN+rVV10, with Bader's analysis of the density", "program": "our DFT code", "known_error": "In our tests on over 100 crystals, our DFT code's and VASP's mean charges of an element differed by 0.01 e in the median, and by about 0.3 e at most, in perchlorates, where our DFT code's match a calculation with all the electrons."}, "notes": ["Sites are numbered by element in the order of the structure's list, and are given only where an element's atoms differ by 0.05 e or more.", "A Bader charge is not an oxidation state: in a salt it's usually smaller, and in an alloy it also counts how the atoms share the space.", "Our own script averages the atoms' charges, and gives any maximum of the density on a bond between two like atoms of a non-metal or metalloid to those atoms.", "The remaining notes are on the crystal's structure and ground state.", "The gap in r²SCAN+rVV10 is typically 20 to 30% too narrow, by our tests."], "values": {"mean_charges_e": {"Cd": 1.44, "H": 0.63, "B": 2.43, "O": -1.46}, "charges_of_unlike_sites_e": {"O1": -1.37, "O2": -1.57, "O3": -1.43, "O4": -1.27, "O5": -1.43, "O6": -1.63, "O7": -1.46, "O8": -1.41, "O9": -1.61}, "mean_basin_volumes_Å3": {"Cd": 13.7, "H": 1.8, "B": 1.3, "O": 14.9}}, "structure": {"cell": {"a": 6.404, "b": 6.517, "c": 8.103, "alpha": 86.79, "beta": 89.78, "gamma": 77.15}, "sites": [["Cd", "2i", 0.2448, 0.4865, 0.1266], ["H", "2i", 0.0582, 0.3377, 0.3981], ["H", "2i", 0.061, 0.8578, 0.2846], ["H", "2i", 0.1521, 0.0385, 0.0864], ["H", "2i", 0.2228, 0.4614, 0.4717], ["H", "2i", 0.2629, 0.7663, 0.561], ["H", "2i", 0.3311, 0.0826, 0.3979], ["H", "2i", 0.368, 0.8254, 0.8435], ["B", "2i", 0.1712, 0.211, 0.8694], ["B", "2i", 0.305, 0.5446, 0.7629], ["B", "2i", 0.4915, 0.1799, 0.696], ["O", "2i", 0.0434, 0.8264, 0.1709], ["O", "2i", 0.1565, 0.4406, 0.8525], ["O", "2i", 0.1938, 0.6635, 0.6178], ["O", "2i", 0.21, 0.3524, 0.3952], ["O", "2i", 0.2164, 0.1527, 0.0429], ["O", "2i", 0.3314, 0.0932, 0.7589], ["O", "2i", 0.3411, 0.9311, 0.3925], ["O", "2i", 0.3899, 0.6755, 0.8778], ["O", "2i", 0.495, 0.3867, 0.7122]], "relaxed_in": "r²SCAN+rVV10", "starting_structure": "a guess, made by putting other elements into another crystal's structure, and relaxing or resizing it with learned potentials"}, "ground_state": {"method": "r²SCAN+rVV10", "program": "our DFT code", "energy_above_hull_meV_per_atom": 1, "magnetic_order": "none"}, "run_times": {"this_property": ["Our DFT code, r²SCAN+rVV10 single point with Bader charges (40 atoms, 140 k-points): 43 s on 16 vCPUs (Intel Xeon)."]}}